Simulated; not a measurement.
{"formula": "CsNaLiBr3", "space_group": "Cmcm", "property": "Bader charges", "method": {"name": "r²SCAN+rVV10, with Bader's analysis of the density", "program": "our DFT code", "known_error": "In our tests on over 100 crystals, our DFT code's and VASP's mean charges of an element differed by 0.01 e in the median, and by about 0.3 e at most, in perchlorates, where our DFT code's match a calculation with all the electrons."}, "notes": ["A Bader charge is not an oxidation state: in a salt it's usually smaller, and in an alloy it also counts how the atoms share the space.", "Our own script averages the atoms' charges, and gives any maximum of the density on a bond between two like atoms of a non-metal or metalloid to those atoms.", "The remaining notes are on the crystal's structure and ground state.", "The gap of a halide in r²SCAN+rVV10 is typically 25 to 35% too narrow, by our tests."], "values": {"mean_charges_e": {"Cs": 0.84, "Na": 0.87, "Li": 0.89, "Br": -0.87}, "mean_basin_volumes_Å3": {"Cs": 38.5, "Na": 9.4, "Li": 3.8, "Br": 43.8}}, "structure": {"cell": {"a": 4.378, "b": 15.259, "c": 10.993}, "sites": [["Cs", "4c", 0, 0.2603, 0.25], ["Na", "4a", 0, 0, 0], ["Li", "4c", 0, 0.5374, 0.25], ["Br", "4c", 0, 0.9493, 0.25], ["Br", "8f", 0, 0.3738, 0.56]], "relaxed_in": "r²SCAN+rVV10", "starting_structure": "a guess, made by putting other elements into another crystal's structure, and relaxing or resizing it with learned potentials"}, "ground_state": {"method": "r²SCAN+rVV10", "program": "our DFT code", "energy_above_hull_meV_per_atom": 4, "magnetic_order": "none"}, "run_times": {"this_property": ["Our DFT code, r²SCAN+rVV10 single point with Bader charges (12 atoms, 120 k-points): 32 s on 4 vCPUs (Intel Xeon)."]}}